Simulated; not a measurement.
{"title": "I dissolved in TaSi₂, between its sites and at its vacancies", "series": ["I in silicides, at vacancies", "I in silicides, between the sites", "Light impurities in TaSi₂, at Si vacancies", "Light impurities in TaSi₂, at Ta vacancies", "Light impurities in TaSi₂, between the sites"], "method": "Plane-wave PAW DFT in VASP 6.6.1, in a neutral periodic cell of the ideal crystal, of fixed size, with no spin–orbit coupling. The supercells have no spin, though PBEsol tested the guest's main structures for a moment. The learned potentials PET-OMat-S 1.0 and PET-MAD-S 1.6 proposed structures and shaped the optimiser's steps, and give none of the values. r²SCAN relaxed them with quicker settings: a coarse 2×2×2 k-mesh, a smearing of 0.2 eV, a cutoff of 400 eV, and softer PAW datasets, some with fewer semicore shells. Those also gave the guest's force constants, by central differences with the host held still. Its final energies are single points at 500 eV, with the recommended or harder datasets, on a 5×4×4 mesh in the coarse mesh's density (Harris's energy), extrapolated from a smearing of 0.1 eV to none. For those each structure was given any symmetry that it had within 0.1 Å, and stretched to those datasets' lattice, which was relaxed at 800 eV. r²SCAN+rVV10, PBEsol and RPBE gave single points at those structures on the coarse mesh, stretched to each one's own lattice (for r²SCAN+rVV10 only to first order, by the pressure), and take r²SCAN's correction for the mesh and its force constants. Each relaxed its own gases and elements.", "search": "Each potential relaxed the guest from starts all over the crystal and within 2.8 Å of each vacancy, and shook the lowest forms. Forms with a neighbour of another element in the vacancy, and the guest at that neighbour's site, were also sought. r²SCAN screened the unlike low ones by single points, and relaxed the likeliest. A lower form can be missed, and the guest meets no other defect or guest. Twenty random cases were searched again, harder and from another seed but with the same potentials. They gave no lower interstitial, and one trap that was 0.04 eV lower. ", "definitions": "A solution energy is that of putting one guest atom in the crystal, in the lowest form found, and is positive where that costs energy. It's static unless it has the zero-point energies, of the guest and the gas alone. At a vacancy the guest may take the empty site or lie beside it, and the removed atom joins its own pure element (diamond-cubic Si; body-centred cubic Ta), so those energies are lower in a crystal that is poor in that element, and the sites are not for one equilibrium. A binding energy is that gained when an interstitial guest meets a vacancy that is already there. A solubility is the guests per host atom in equilibrium with 1 bar of each named gas, for an ideal gas and guests that don't meet. Above about −2 it only says how far the guest's activity must fall for the solution to be dilute, and any compound that the guest forms with the host would cap it. Values at a temperature count the guest's own harmonic vibrations and its equivalent places, but not the host's vibrations, expansion, melting or changes of phase, which can be worth a decade or two. A relaxation volume is the defect's swelling of the crystal at a fixed shape: the rise in the cell's pressure times its volume, over the bulk modulus for an even scaling of the perfect crystal. A free crystal's can differ much where the crystal is anisotropic or its atoms shift under pressure, and a small one even in sign. The strain energy is roughly what the even swelling would release, and hasn't been taken off.", "known_errors": "We found no sound measurement for this sort of guest and host, so these values are unchecked. In tests, a still finer mesh moved solution and binding energies by up to 0.07 eV (6%) in eight cases, harder datasets at 600 eV by up to 0.04 eV (1%) in six, and a self-consistent density moved five solution energies by up to 0.03 eV (1%). Seventeen metals' vacancies were within 3% of a second program's. The fine mesh's own correction can be 0.6 eV (20 to 60%), so the other methods, which borrow it, aren't wholly independent. The cell's size wasn't tested. Relaxation volumes come from the coarse mesh, and were up to 12% off for five interstitials, and probably about 20% for copper's vacancy, though one doubtful test gave 50%.", "doubts": ["Some of these results are doubtful; see the notes after them."], "host": {"name": "TaSi₂", "structure": "CrSi₂ type", "space_group": "P6_222 (180)", "r²SCAN lattice constants, Å": [4.782, 4.781, 6.559], "r²SCAN bulk modulus, under a uniform stretch with no relaxation, GPa": 198, "supercell": "162 sites, about 13 Å or more from their images", "formation energy, eV per atom": {"r²SCAN": -0.45, "r²SCAN+rVV10": -0.48, "PBEsol": -0.58, "RPBE": -0.45}, "r²SCAN mean Bader charges, e": {"Ta": 0.93, "Si": -0.47}}, "forms": {"as an interstitial": {"solution energy, eV": {"from I₂ gas": {"static": {"r²SCAN": 8.48, "r²SCAN+rVV10": 8.26, "PBEsol": 7.78, "RPBE": 8.39}, "with zero-point energies": {"r²SCAN": 8.51, "r²SCAN+rVV10": 8.29, "PBEsol": 7.81, "RPBE": 8.42}}, "from HI, leaving H₂": {"static": {"r²SCAN": 8.56, "r²SCAN+rVV10": 8.33, "PBEsol": 7.87, "RPBE": 8.43}, "with zero-point energies": {"r²SCAN": 8.58, "r²SCAN+rVV10": 8.35, "PBEsol": 7.89, "RPBE": 8.46}}}, "agreement": "r²SCAN, r²SCAN+rVV10, PBEsol and RPBE put the static solution energy from I₂ gas from 7.78 to 8.48 eV, a spread of 8% of r²SCAN's value.", "log₁₀ of the solubility in this form": {"under I₂": {"100 °C": {"r²SCAN": -120.0, "r²SCAN+rVV10": -117.0, "PBEsol": -110.6, "RPBE": -118.8}, "400 °C": {"r²SCAN": -68.7, "r²SCAN+rVV10": -67.1, "PBEsol": -63.5, "RPBE": -68.1}, "800 °C": {"r²SCAN": -44.9, "r²SCAN+rVV10": -43.9, "PBEsol": -41.6, "RPBE": -44.5}}, "under HI and H₂": {"100 °C": {"r²SCAN": -121.7, "r²SCAN+rVV10": -118.6, "PBEsol": -112.3, "RPBE": -120.0}, "400 °C": {"r²SCAN": -69.9, "r²SCAN+rVV10": -68.2, "PBEsol": -64.7, "RPBE": -69.0}, "800 °C": {"r²SCAN": -45.8, "r²SCAN+rVV10": -44.7, "PBEsol": -42.5, "RPBE": -45.2}}}, "r²SCAN's lowest form": {"form": "The guest is on a site of Si, 0.07 Å from its centre. Site with no atom of its own within 0.7 Å: Si (2.8 Å from the guest). An atom of Si (3.1 Å from the guest) lies off the sites, or shares one. An atom of Si (3.6 Å from the guest) lies off the sites, or shares one.", "guest's nearest atoms' distances, Å": {"Ta": [2.69, 2.7, 2.79, 2.8, 2.88], "Si": [2.81, 2.82, 2.86, 2.96, 3.07, 3.22, 3.22, 3.38, 3.43]}, "guest's Bader charge, e": -0.57, "guest's Bader volume, Å³": 20.9, "quanta of the guest's vibrations, meV": [20, 21, 25], "relaxation volume, Å³": 28.8, "strain energy of the fixed cell, eV": 0.22, "atoms around the guest (x y z from it, Å)": "Ta -1.21 0.67 2.31; Ta 0.05 -1.52 -2.23; Ta 0.06 2.79 0.03; Ta 2.41 -1.42 0.02; Si 0.05 1.52 -2.37; Si 1.34 -0.74 2.37; Si 2.49 1.40 0.02; Ta -2.45 -1.52 0.04; Si -0.08 -2.96 0.00; Si -2.31 1.98 0.41; Si 1.21 1.98 2.23; Si 2.36 -0.02 -2.19; Si -1.21 -2.23 2.23; Si -2.28 -0.55 -2.51"}}, "at the Si vacancy": {"lone vacancy's formation energy, eV": {"r²SCAN": 1.94, "r²SCAN+rVV10": 2.07, "PBEsol": 2.31, "RPBE": 1.82}, "solution energy, with the making of the vacancy, eV": {"from I₂ gas": {"static": {"r²SCAN": 4.59, "r²SCAN+rVV10": 4.36, "PBEsol": 4.02, "RPBE": 4.69}, "with zero-point energies": {"r²SCAN": 4.62, "r²SCAN+rVV10": 4.39, "PBEsol": 4.05, "RPBE": 4.72}}, "from HI, leaving H₂": {"static": {"r²SCAN": 4.67, "r²SCAN+rVV10": 4.43, "PBEsol": 4.11, "RPBE": 4.73}, "with zero-point energies": {"r²SCAN": 4.7, "r²SCAN+rVV10": 4.45, "PBEsol": 4.13, "RPBE": 4.76}}}, "binding energy, eV": {"static": {"r²SCAN": 5.83, "r²SCAN+rVV10": 5.98, "PBEsol": 6.08, "RPBE": 5.52}, "with zero-point energies": {"r²SCAN": 5.83, "r²SCAN+rVV10": 5.97, "PBEsol": 6.08, "RPBE": 5.52}}, "agreement": "r²SCAN, r²SCAN+rVV10, PBEsol and RPBE put the static binding energy from 5.52 to 6.08 eV, a spread of 10% of r²SCAN's value.", "log₁₀ of the vacancies per host atom that would trap half of the guests": {"100 °C": {"r²SCAN": -78.6, "r²SCAN+rVV10": -80.5, "PBEsol": -81.9, "RPBE": -74.4}, "400 °C": {"r²SCAN": -43.5, "r²SCAN+rVV10": -44.5, "PBEsol": -45.3, "RPBE": -41.2}, "800 °C": {"r²SCAN": -27.2, "r²SCAN+rVV10": -27.9, "PBEsol": -28.3, "RPBE": -25.7}}, "in r²SCAN": {"form": "The guest is on a site of Si, 0.0 Å from its centre.", "guest's nearest atoms' distances, Å": {"Ta": [2.67, 2.67, 2.76, 2.76, 2.88], "Si": [2.79, 2.79, 2.82, 2.95, 2.95, 3.18, 3.18, 3.37, 3.37]}, "guest's Bader charge, e": -0.61, "guest's Bader volume, Å³": 20.3, "quanta of the guest's vibrations, meV": [22, 22, 27], "relaxation volume, Å³": 10.9, "strain energy of the fixed cell, eV": 0.03, "atoms around the guest (x y z from it, Å)": "Ta 1.29 -0.68 2.24; Ta 0.06 1.46 -2.24; Ta -2.36 1.42 0.00; Ta 0.05 -2.76 0.00; Si -1.28 0.75 2.37; Si 0.00 -1.49 -2.37; Si -2.44 -1.41 0.00; Ta 2.50 1.44 0.00; Si 0.15 2.95 -0.02; Si 2.63 -1.34 0.02; Si -2.29 0.01 -2.20; Si -1.14 -1.99 2.20; Si 2.55 0.01 -2.21; Si 1.28 2.20 2.21"}}, "at the Ta vacancy": {"lone vacancy's formation energy, eV": {"r²SCAN": 3.37, "r²SCAN+rVV10": 3.46, "PBEsol": 3.29, "RPBE": 3.0}, "solution energy, with the making of the vacancy, eV": {"from I₂ gas": {"static": {"r²SCAN": 8.26, "r²SCAN+rVV10": 8.02, "PBEsol": 7.2, "RPBE": 7.84}, "with zero-point energies": {"r²SCAN": 8.29, "r²SCAN+rVV10": 8.04, "PBEsol": 7.22, "RPBE": 7.86}}, "from HI, leaving H₂": {"static": {"r²SCAN": 8.34, "r²SCAN+rVV10": 8.09, "PBEsol": 7.28, "RPBE": 7.88}, "with zero-point energies": {"r²SCAN": 8.36, "r²SCAN+rVV10": 8.11, "PBEsol": 7.3, "RPBE": 7.9}}}, "binding energy, eV": {"static": {"r²SCAN": 3.59, "r²SCAN+rVV10": 3.7, "PBEsol": 3.87, "RPBE": 3.56}, "with zero-point energies": {"r²SCAN": 3.6, "r²SCAN+rVV10": 3.71, "PBEsol": 3.87, "RPBE": 3.56}}, "agreement": "r²SCAN, r²SCAN+rVV10, PBEsol and RPBE put the static binding energy from 3.56 to 3.87 eV, a spread of 9% of r²SCAN's value.", "log₁₀ of the vacancies per host atom that would trap half of the guests": {"100 °C": {"r²SCAN": -49.1, "r²SCAN+rVV10": -50.6, "PBEsol": -52.9, "RPBE": -48.7}, "400 °C": {"r²SCAN": -27.5, "r²SCAN+rVV10": -28.3, "PBEsol": -29.6, "RPBE": -27.2}, "800 °C": {"r²SCAN": -17.5, "r²SCAN+rVV10": -18.0, "PBEsol": -18.8, "RPBE": -17.3}}, "in r²SCAN": {"form": "The guest is on a site of Si, 0.2 Å from its centre. Site with no atom of its own within 0.7 Å: Ta (2.4 Å from the guest). An atom of Si (2.9 Å from the guest) lies off the sites, or shares one.", "guest's nearest atoms' distances, Å": {"Ta": [2.74, 2.76, 2.78, 2.84], "Si": [2.77, 2.87, 2.88, 2.9, 2.91, 2.92, 3.16, 3.24, 3.35, 3.38]}, "guest's Bader charge, e": -0.49, "guest's Bader volume, Å³": 20.9, "quanta of the guest's vibrations, meV": [18, 21, 23], "relaxation volume, Å³": 12.8, "strain energy of the fixed cell, eV": 0.04, "atoms around the guest (x y z from it, Å)": "Ta -0.07 1.40 -2.36; Ta 2.36 1.42 -0.19; Si -1.43 0.75 2.24; Ta 0.00 -2.78 -0.11; Ta -2.47 1.38 -0.16; Si 2.51 -1.38 -0.13; Si -0.12 -1.48 -2.47; Si 1.35 -1.42 2.14; Si -2.54 -1.42 -0.17; Si 0.02 2.92 -0.19; Si -1.29 -2.04 2.03; Si 1.16 2.20 2.07; Si -2.39 -0.03 -2.35; Si 2.42 -0.04 -2.37"}}}, "notes_on_the_results": {"doubts": ["In the lowest interstitial at least one of the host's atoms has left its own site, which may take a high barrier. The values assume that such an atom stays near, though it may go off altogether and leave the guest with a vacancy."]}, "run_times": ["a perfect crystal, relaxed in r²SCAN in VASP, 4 runs (1 to 9 atoms): 60 to 698 s each on 32 vCPUs (AMD EPYC, Intel Xeon).", "a perfect crystal, relaxed in PBEsol in VASP, 3 runs (1 to 9 atoms): 35 to 310 s each on 32 vCPUs (AMD EPYC, Intel Xeon).", "a perfect crystal, relaxed in RPBE in VASP, 3 runs (1 to 9 atoms): 33 to 345 s each on 32 vCPUs (AMD EPYC, Intel Xeon).", "a perfect crystal, relaxed in r²SCAN+rVV10 in VASP, 3 runs (1 to 9 atoms): 73 to 308 s each on 32 vCPUs (AMD EPYC, Intel Xeon).", "a reference gas, relaxed in r²SCAN in VASP, with its vibrations, 3 runs (2 atoms): 191 to 381 s each on 16 vCPUs (AMD EPYC, Intel Xeon).", "a reference gas, relaxed in PBEsol in VASP, with its vibrations, 3 runs (2 atoms): 65 to 195 s each on 16 vCPUs (AMD EPYC).", "a reference gas, relaxed in RPBE in VASP, with its vibrations, 3 runs (2 atoms): 65 to 102 s each on 16 vCPUs (AMD EPYC).", "a reference gas, relaxed in r²SCAN+rVV10 in VASP, with its vibrations, 3 runs (2 atoms): 435 to 550 s each on 16 vCPUs (AMD EPYC, Intel Xeon).", "single points in r²SCAN and r²SCAN+rVV10 in VASP, with Bader charges by critic2, and r²SCAN's levels on the fine mesh, 9 runs (161 to 163 atoms): 3,279 to 14,693 s each on 32 vCPUs (AMD EPYC, Intel Xeon).", "a PBEsol single point in VASP, on the coarse mesh, 9 runs (161 to 163 atoms): 916 to 2,212 s each on 16 vCPUs (AMD EPYC, Intel Xeon).", "a RPBE single point in VASP, on the coarse mesh, 9 runs (161 to 163 atoms): 1,068 to 2,257 s each on 16 vCPUs (AMD EPYC, Intel Xeon).", "a search for forms and paths with the learned potential PET-OMat-S 1.0, which only proposes structures (163 atoms): 2,920 s on 8 vCPUs (Intel Xeon).", "a search for forms and paths with the learned potential PET-MAD-S 1.6, which only proposes structures (163 atoms): 3,422 s on 8 vCPUs (AMD EPYC).", "the choice of the next runs, with any further paths from the learned potential PET-OMat-S 1.0, 11 runs: 2 to 89 s each on 4 vCPUs (AMD EPYC, Intel Xeon).", "a r²SCAN single point in VASP, to screen a proposed structure, 83 runs (161 to 163 atoms): 647 to 6,396 s each on 16 vCPUs (AMD EPYC, Intel Xeon).", "a r²SCAN relaxation in VASP, with the guest's force constants, 6 runs (162 to 163 atoms): 2,369 to 5,558 s each on 32 vCPUs (AMD EPYC, Intel Xeon).", "a r²SCAN search for a saddle in VASP, with the guest's force constants and a descent to its ends, 5 runs (163 atoms): 3,001 to 15,233 s each on 32 vCPUs (AMD EPYC).", "a r²SCAN search for a saddle in VASP, from an elastic band, with the guest's force constants and a descent to its ends, 2 runs (163 atoms): 15,334 to 30,162 s each on 32 vCPUs (AMD EPYC).", "PBEsol single points in VASP, with and without spin, 4 runs (162 to 163 atoms): 2,509 to 4,661 s each on 16 vCPUs (AMD EPYC, Intel Xeon).", "a search for single sites' forms with the learned potential PET-MAD-S 1.6, which only proposes structures, 2 runs (161 atoms): 593 to 690 s each on 4 vCPUs (AMD EPYC).", "a search for single sites' forms with the learned potential PET-OMat-S 1.0, which only proposes structures, 2 runs (161 atoms): 375 to 450 s each on 4 vCPUs (AMD EPYC).", "a r²SCAN relaxation in VASP, 2 runs (161 atoms): 1,169 to 3,046 s each on 32 vCPUs (AMD EPYC).", "a search for the guest's forms at a vacancy with the learned potential PET-OMat-S 1.0, which only proposes structures, 4 runs (162 atoms): 128 to 374 s each on 8 vCPUs (AMD EPYC, Intel Xeon).", "a search for the guest's forms at a vacancy with the learned potential PET-MAD-S 1.6, which only proposes structures, 2 runs (162 atoms): 286 to 463 s each on 8 vCPUs (AMD EPYC)."]}